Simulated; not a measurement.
{"property": "energy of slip along a plane", "host": "ZnTe", "host_structure": "zinc-blende", "slip": "slip by 1/6[1 1 -2] on (1 1 1), in the glide set", "condition": "2×10²⁰ free holes per cm³", "series": ["The slip by 1/6[1 1 -2] on (1 1 1), in the glide set in zinc-blende ZnTe, by free carriers"], "definition": "It's the generalised stacking-fault energy: the excess over the perfect crystal, for each unit of area, as the crystal above a plane slips on that below. Its highest value is the unstable fault energy, and isn't a dislocation's Peierls barrier. On the straight path the atoms and the cell relax only along the normal. No atom relaxes along the vector, and the plane keeps its smallest cell, so a lower route may exist. The carriers have a uniform background of opposite charge in place of dopants, in the neutral crystal's lattice. The smearing weakens their binding, and a deep level can draw only on the carriers of this short cell.", "method": "r²SCAN, with plane waves and PAW, in a leaning periodic cell of 12 atoms with no vacuum, and one slip plane in its 21 Å. The learned potential PET-MAD mapped 99 shifts, up to 0.9 Å to either side of the straight path, in the unstrained neutral crystal. It found no route over 4% lower, and r²SCAN's top fell by under 2% when it was shaken and freed sideways. The plane waves faded out smoothly about a cutoff of 360 eV, with Gaussian smearing of 0.1 eV, and energies are taken to zero width. It was relaxed on 9×9×1 k-points, and its energy is on 19×19×2. The DFT code's search for lower electronic states ran on each final structure, and included magnetic ones. HSE06, PBEsol and LDA repeated the highest points and the end as single points on r²SCAN's structures, at 300, 300 and 300 eV. The structures were scaled by 0.992 for PBEsol and 0.981 for LDA, which brings the pure host to that functional's own volume. HSE06 took the coarser mesh, and its energies add r²SCAN's change from that to the finer one. There is no spin–orbit coupling, and no vibration or temperature. Neighbours are listed out to 3.23 Å, or to 1.22 times the nearest one's distance if that is more.", "known_errors": "The energy of slip hasn't been checked against measurements. Cells half as long again moved six curves' tops by 0.3% on average. A search on a wider grid, with about four times the points, found no lower unbroken path for any of 20 curves drawn at random. The effect of strain or of carriers hasn't been checked against measurements.", "geometry_r2SCAN": {"vector_in_the_printed_cells_ang": [2.162, 1.248, 0.0], "its_length_ang": 2.496, "gap_between_the_atomic_planes_ang": 0.883}, "straight_path": {"highest_energy_mJ_per_m2": {"r2SCAN": 577, "HSE06": 568, "PBEsol": 621, "LDA": 680}, "agreement": "The methods agree on the sign. They span 112, or 18% of their mean size.", "its_share_of_the_vector": 0.5, "steepest_slope_r2SCAN_GPa": 7.77, "curve_r2SCAN": {"share_of_the_vector": [0.1, 0.2, 0.3, 0.4, 0.5, 0.6, 0.7, 0.8, 0.9, 1.0], "energy_mJ_per_m2": [110, 300, 455, 546, 577, 549, 462, 312, 128, 21.7], "restoring_stress_GPa": [7.25, 7.35, 4.99, 2.4, 0.06, -2.26, -4.81, -7.1, -7.01, 0.0], "expansion_along_the_normal_ang": [0.05, 0.15, 0.24, 0.3, 0.32, 0.3, 0.25, 0.16, 0.08, 0.04], "shortest_distance_across_the_plane_ang": ["Te–Zn 2.57", "Te–Zn 2.53", "Te–Zn 2.52", "Te–Zn 2.51", "Te–Zn 2.51", "Te–Zn 2.51", "Te–Zn 2.52", "Te–Zn 2.53", "Te–Zn 2.57", "Te–Zn 2.65"]}, "at_the_highest_point_r2SCAN": {"on_the_coarser_mesh_mJ_per_m2": 576, "nearest_inequivalent_atoms": [{"element": "Te", "height_ang": -4.15, "neighbours_ang": "4 Zn at 2.644", "bader_charge_e": -0.59}, {"element": "Zn", "height_ang": -3.28, "neighbours_ang": "1 Te at 2.639, 3 Te at 2.644", "bader_charge_e": 0.62}, {"element": "Te", "height_ang": -0.64, "neighbours_ang": "2 Zn at 2.512, 1 Zn at 2.639", "bader_charge_e": -0.62}, {"element": "Zn", "height_ang": 0.64, "neighbours_ang": "2 Te at 2.512, 1 Te at 2.594", "bader_charge_e": 0.61}, {"element": "Te", "height_ang": 3.23, "neighbours_ang": "1 Zn at 2.594, 3 Zn at 2.652", "bader_charge_e": -0.59}, {"element": "Zn", "height_ang": 4.13, "neighbours_ang": "1 Te at 2.631, 3 Te at 2.652", "bader_charge_e": 0.61}], "cell_ang": [[4.323, 0.0, 0.0], [2.162, 3.744, 0.0], [1.081, 0.624, 21.497]], "atoms_ang": ["Zn 2.162 1.248 0.355", "Te 2.162 1.248 2.994", "Zn 4.323 2.496 3.879", "Te 4.323 2.496 6.523", "Zn 6.485 3.744 7.396", "Te 6.485 3.744 10.035", "Zn 3.243 1.872 11.314", "Te 3.243 1.872 13.908", "Zn 5.404 3.120 14.804", "Te 5.404 3.120 17.435", "Zn 1.081 0.624 18.328", "Te 1.081 0.624 20.963"]}}, "energy_at_the_straight_path's_end_mJ_per_m2": {"r2SCAN": 21.7, "HSE06": 16.7, "PBEsol": 20.9, "LDA": 23.2}, "perfect_crystal_r2SCAN": {"space_group": "F-43m (216)", "unstrained_cell_to_which_the_indices_refer": {"a_ang": 6.114, "b_ang": 6.114, "c_ang": 6.114, "alpha": 90.0, "beta": 90.0, "gamma": 90.0}, "bulk_modulus_at_fixed_shape_and_sites_GPa": 50, "unstrained_gap_eV": 1.8, "atoms": [{"element": "Zn", "neighbours_ang": "4 Te at 2.648", "bader_charge_e": 0.61}, {"element": "Te", "neighbours_ang": "4 Zn at 2.648", "bader_charge_e": -0.6}]}, "run_times": ["r²SCAN relaxation of the perfect crystal, in the DFT code (2 atoms): 9 s on 8 vCPUs (AMD EPYC).", "a search of paths of slip on the learned potential PET-MAD (8 atoms): 20 s on 16 vCPUs (AMD EPYC).", "r²SCAN single points of the perfect crystal, in the DFT code (12 atoms): 83 s on 8 vCPUs (Intel Xeon).", "r²SCAN relaxations and single points along a slip, in the DFT code, 2 runs (12 atoms): 235 to 657 s each on 16 vCPUs (AMD EPYC, AMD EPYC 9755).", "HSE06 single points on r²SCAN's structures, in the DFT code (12 atoms): 235 s on 16 vCPUs (Intel Xeon).", "PBEsol search for the perfect crystal's volume, in the DFT code (2 atoms): 5 s on 8 vCPUs (AMD EPYC).", "PBEsol single points on r²SCAN's structures, in the DFT code (12 atoms): 101 s on 16 vCPUs (Intel Xeon).", "LDA search for the perfect crystal's volume, in the DFT code (2 atoms): 3 s on 8 vCPUs (AMD EPYC).", "LDA single points on r²SCAN's structures, in the DFT code (12 atoms): 64 s on 16 vCPUs (AMD EPYC)."]}